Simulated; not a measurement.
{"subject": "Segregation of Hf to the Σ5 (310)[001] symmetric tilt boundary of Mo (bcc)", "series": ["Guests at the Σ5 (310)[001] symmetric tilt boundary of Mo (bcc), in which the guest changes", "Hf at the grain boundaries of Mo (bcc), in which the boundary changes", "Hf at the Σ5 (310)[001] symmetric tilt boundary of bcc metals, in which the host changes"], "method": "Plane-wave PAW r²SCAN, at a cutoff of 450 eV, with no spin–orbit coupling, zero-point energy or entropy. The periodic cell has 130 sites and one guest for every 0.78 nm² of the boundary, 9.3 Å from its images. Its size is fixed, and its second boundary, whose atoms are held, is 13.2 Å away. The learned potential PET-MAD proposed forms at the boundary from 19 starts. r²SCAN relaxed 4 of those forms, mostly the likeliest to be lowest. The perfect crystal, in a cell of 128 sites, was searched likewise. The starts had the guest both on sites and in holes, and an atom that it replaces goes to the perfect crystal. A guest beside a vacancy wasn't tried, and a large one may lie lower there. Relaxations ran to 0.015 eV/Å, looser than the program's default, on 5 k-points with a Gaussian smearing of 0.25 eV. Each energy is a single point on 26 k-points, at a smearing of 0.15 eV, with a search for lower electronic states, extrapolated to no smearing. In those the program solves a few k-points and interpolates to the rest, which isn't its default, and the search's trials take a coarser mesh. The other cells' meshes are about as dense. The other methods are such single points on r²SCAN's lowest structures, scaled to their own volume of Mo: PBEsol (300 eV, lengths × 0.9932) and RPBE (300 eV, lengths × 1.008). Neighbours are an element's atoms up to 1.25 times as far as its nearest. A segregation energy is a form's energy less that of the guest's lowest form in the perfect crystal, so a negative one means that the boundary binds it. Whether the guest would dissolve or precipitate isn't tested.", "known_errors": "In our tests on 14 cases in metals, twice the area moved the lowest segregation energy by 0.04 eV on average (6% of the mean size, and at most 0.20 eV), and the change in the work of separation by 0.05 eV on average (5% of the mean size, and at most 0.39 eV). Harder searches on other potentials found a form over 0.05 eV lower, in the bulk or at the boundary, in none of 40 random cases, and on the faces in 1 of 40.", "lab_check": "This sort missed its lab check, of segregation energies in metals. Differences between guests' enthalpies in one metal were off by 0.43 eV, or 139% of their measured size. The median of three of our higher-energy boundaries stood for a polycrystal. Ours is the lowest site's energy at 0 K, while a measurement is made hot, and averages over many sites.", "clean_boundary": {"method": "r²SCAN", "crystal": "bcc", "sigma": 5, "disorientation_deg": 36.87, "energy_J_m2": 1.835, "excess_volume_A": 0.24, "work_of_separation_J_m2": 4.91, "roomiest_hole_radius_A": 2.19, "roomiest_hole_radius_in_the_bulk_A": 1.76, "repeat_in_coincidence_cells": 1, "found_by": "A search of 1,734 trials on interatomic potentials, ranked by the learned PET-MAD, varied the grains' slide, the boundary's number of atoms and its repeat, at the crystal's composition. r²SCAN relaxed the lowest candidates, and this is the lowest of those that ended soundly, or the simplest that ties with it."}, "in_the_perfect_crystal": [{"form": "in place of Mo", "r²SCAN": {"site_without_the_guest": {"neighbours": "14 Mo at a mean 2.91 Å", "Voronoi_volume_A3": 15.6}, "guest_to_neighbours_A": {"Mo": [2.78, 2.78, 2.78, 2.78, 2.78, 2.78, 2.78, 2.78, 3.16, 3.16, 3.16, 3.16, 3.16, 3.16]}, "guest_Voronoi_volume_A3": 16.3, "largest_move_of_the_host_A": 0.05, "guest_Bader_charge_e": 1.18}}], "at_the_boundary": [{"form": "in place of Mo, on the plane (the roomiest site)", "such_places_per_nm2": 6.37, "r²SCAN": {"site_without_the_guest": {"neighbours": "12 Mo at a mean 2.95 Å", "Voronoi_volume_A3": 17.3}, "guest_to_neighbours_A": {"Mo": [2.71, 2.71, 2.78, 2.78, 3.01, 3.01, 3.13, 3.13, 3.15, 3.15, 3.17, 3.17, 3.33, 3.33]}, "guest_Voronoi_volume_A3": 18.4, "largest_move_of_the_host_A": 0.1, "guest_Bader_charge_e": 1.19, "segregation_energy_eV": -0.3}}, {"form": "in place of Mo, 1.2 Å from the plane", "such_places_per_nm2": 12.74, "r²SCAN": {"site_without_the_guest": {"neighbours": "11 Mo at a mean 2.87 Å", "Voronoi_volume_A3": 16.4}, "guest_to_neighbours_A": {"Mo": [2.59, 2.7, 2.75, 2.76, 2.82, 2.88, 3.12, 3.15, 3.16, 3.16, 3.21, 3.22, 3.24]}, "guest_Voronoi_volume_A3": 17.7, "largest_move_of_the_host_A": 0.14, "guest_Bader_charge_e": 1.13, "segregation_energy_eV": 0.03}}, {"form": "in place of Mo, 3.1 Å from the plane (the tightest site)", "such_places_per_nm2": 12.74, "r²SCAN": {"site_without_the_guest": {"neighbours": "13 Mo at a mean 2.88 Å", "Voronoi_volume_A3": 15.6}, "guest_to_neighbours_A": {"Mo": [2.7, 2.76, 2.76, 2.77, 2.78, 2.79, 2.8, 2.82, 3.14, 3.16, 3.16, 3.17, 3.18, 3.28]}, "guest_Voronoi_volume_A3": 16.3, "largest_move_of_the_host_A": 0.1, "guest_Bader_charge_e": 1.16, "segregation_energy_eV": 0.11}}, {"form": "in place of Mo, 2.1 Å from the plane", "such_places_per_nm2": 12.74, "r²SCAN": {"site_without_the_guest": {"neighbours": "13 Mo at a mean 2.90 Å", "Voronoi_volume_A3": 16.0}, "guest_to_neighbours_A": {"Mo": [2.71, 2.72, 2.78, 2.8, 2.8, 2.82, 2.84, 3.01, 3.14, 3.15, 3.17, 3.19, 3.22]}, "guest_Voronoi_volume_A3": 17.2, "largest_move_of_the_host_A": 0.14, "guest_Bader_charge_e": 1.13, "segregation_energy_eV": 0.11}}], "lowest_form": {"segregation_energy_eV": {"r²SCAN": -0.3, "PBEsol": -0.31, "RPBE": -0.31}, "agreement": "The methods agree on the sign. In r²SCAN, PBEsol and RPBE the boundary binds the guest. They span 0.01 eV, or 3% of the largest."}, "cohesion": {"method": "The cell is parted at the weakest cut that was found for the clean boundary (others may be as weak) by 13 Å of vacuum, with a dipole correction, and relaxed. The change in the work of separation is the guest's energy on the faces less that in its lowest form at the boundary (Rice and Wang's measure), so a positive one strengthens it and a negative one embrittles it. This is ideal brittle parting, with no plasticity, and it matters only as far as the guest gathers there. r²SCAN relaxed 2 of the potential's forms on the faces.", "lab_check": "This sort passed its lab check, of the sign of a guest's effect on cohesion in metals. Most of those measurements are loose, and the size of the change is unchecked.", "with_the_guest_in_its_lowest_form_on_or_just_under_either_face": {"form": "in place of Mo, 0.3 Å beyond the outermost plane of a face", "r²SCAN": {"site_without_the_guest": {"neighbours": "7 Mo at a mean 2.79 Å"}, "guest_off_that_site_A": 0.33, "guest_to_neighbours_A": {"Mo": [2.76, 2.76, 2.81, 2.81, 3.15, 3.16, 3.16, 3.19]}, "largest_move_of_the_host_A": 0.08, "guest_Bader_charge_e": 0.92, "change_in_work_function_eV": -0.12, "segregation_energy_eV": -0.86}, "change_in_work_of_separation_eV_per_guest": {"r²SCAN": -0.56, "PBEsol": -0.61, "RPBE": -0.51}, "at_this_coverage": {"r²SCAN": {"J_m2": -0.11, "percent_of_the_clean_work": -2.3}}, "agreement": "The methods agree on the sign. In r²SCAN, PBEsol and RPBE it lowers the work of separation of the boundary. They span 0.10 eV, or 16% of the largest."}, "with_the_guest_left_where_that_cut_finds_it": "the same form"}, "structure": {"about": "The lowest form at the boundary, relaxed in r²SCAN, in Å, from the guest outwards. The boundary is normal to z.", "cell": [[7.877, 4.982, 0.0], [-7.877, 4.982, 0.0], [0.0, 0.0, 26.391]], "atoms": "Hf 0.00 0.00 0.00; Mo 1.29 0.88 -2.21; Mo -1.29 0.88 2.21; Mo 1.22 -2.17 -1.24; Mo -1.22 -2.17 1.24; Mo 1.90 0.88 2.16; Mo -1.90 0.88 -2.16; Mo -1.99 -2.11 -1.19; Mo 1.98 -2.11 1.19; Mo 0.41 2.88 1.22; Mo -0.41 2.88 -1.21; Mo 3.17 -0.08 0.01; Mo -3.17 -0.08 -0.01; Mo -0.33 -1.10 -3.12; Mo 0.33 -1.10 3.13; Mo 2.72 2.84 -1.19; Mo -2.72 2.84 1.19; Mo 2.83 -1.11 -3.13; Mo -2.83 -1.11 3.13; Mo -0.33 1.88 -4.15; Mo 0.33 1.88 4.15; Mo 0.32 -4.11 2.12; Mo -0.32 -4.11 -2.11; Mo 3.48 -1.11 3.12; Mo -3.49 -1.11 -3.12; Mo 4.32 -2.11 -1.20; Mo -4.32 -2.11 1.20; Mo 4.42 0.87 -2.11; Mo -4.42 0.87 2.11; Mo 1.24 3.89 -3.12; Mo -1.25 3.89 3.12; Mo 1.25 -0.12 -5.13; Mo -1.25 -0.12 5.13; Mo -1.25 -3.11 4.14; Mo 1.25 -3.11 -4.14; Mo 2.82 1.87 -4.13; Mo -2.83 1.87 4.13; Mo -1.90 -0.12 -5.12; Mo 1.90 -0.12 5.12; Mo 1.90 -3.11 4.13; Mo -1.90 -3.11 -4.13; Mo 5.05 0.86 2.12; Mo -5.05 0.86 -2.12; Mo 3.47 1.87 4.12; Mo -3.47 1.87 -4.12; Mo 6.30 -0.09 0.00; Mo -6.30 -0.09 0.00; Mo 0.32 -2.11 6.11; Mo -0.33 -2.11 -6.11; Mo 4.40 -0.11 -5.11; Mo -4.40 -0.11 5.11; Mo 5.97 -1.09 -3.12; Mo -5.98 -1.09 3.13; Mo 1.25 2.88 -6.10; Mo -1.25 2.88 6.10; Mo 1.90 2.88 6.10; Mo -1.90 2.87 -6.10; Mo 2.82 -2.11 -6.11; Mo -2.83 -2.11 6.11; Mo -0.33 0.88 -7.12; Mo 0.32 0.88 7.12; Mo -5.05 -0.12 -5.11; Mo 5.05 -0.12 5.11; Mo 3.47 -2.10 6.11; Mo -3.48 -2.11 -6.11; Mo 2.82 0.88 -7.11; Mo -2.83 0.88 7.11; Mo 3.47 0.88 7.11; Mo -3.48 0.88 -7.11; Mo 1.25 -1.12 -8.11; Mo -1.25 -1.12 8.11; Mo 1.25 -4.11 -7.11; Mo -1.25 -4.11 7.11; Mo -1.90 -1.12 -8.10; Mo 1.90 -1.12 8.10; Mo -0.33 3.87 -8.10; Mo 0.33 3.87 8.10; Mo 7.55 -0.11 -5.11; Mo -7.55 -0.11 5.11; Mo 4.40 -1.11 -8.10; Mo -4.40 -1.11 8.10; Mo 5.97 0.88 -7.11; Mo -5.98 0.88 7.11; Mo 1.25 1.88 -9.09; Mo -1.25 1.88 9.09; Mo -1.90 1.88 -9.09; Mo 1.90 1.88 9.09; Mo -0.33 -3.10 -9.09; Mo 0.33 -3.10 9.09; Mo -5.05 -1.11 -8.10; Mo 5.05 -1.11 8.10; Mo 2.82 -3.10 -9.09; Mo -2.82 -3.10 9.09; Mo -0.34 -0.13 -10.09; Mo 0.33 -0.13 10.09; Mo 4.40 1.88 -9.09; Mo -4.40 1.88 9.09; Mo 2.81 -0.13 -10.09; Mo -2.82 -0.13 10.09; Mo 3.48 -0.13 10.09; Mo -3.49 -0.13 -10.09; Mo 1.26 -2.10 -11.09; Mo -1.26 -2.10 11.09; Mo -1.89 -2.10 -11.09; Mo 1.89 -2.10 11.09; Mo -0.32 2.88 -11.09; Mo 0.32 2.88 11.09; Mo 5.96 -0.13 -10.09; Mo -5.97 -0.13 10.09; Mo 2.83 2.88 -11.09; Mo -2.84 2.88 11.09; Mo 6.63 -0.13 10.09; Mo -6.64 -0.13 -10.09; Mo 1.15 0.89 -12.00; Mo -1.15 0.89 12.00; Mo 4.41 -2.10 -11.09; Mo -4.41 -2.10 11.09; Mo -2.00 0.89 -12.00; Mo 2.00 0.89 12.00; Mo -0.42 -4.09 -12.00; Mo 0.42 -4.09 12.00; Mo 4.30 0.89 -12.00; Mo -4.31 0.89 12.00; Mo 5.15 0.89 12.00; Mo -5.15 0.89 -12.00; Mo 0.00 -1.15 -13.20; Mo 3.15 -1.15 -13.20; Mo -3.15 -1.15 -13.20; Mo 1.57 3.83 -13.20; Mo -1.58 3.83 -13.20"}, "run_times": ["relaxations with the learned potential PET-MAD, which propose the guest's sites, 3 runs (128 to 130 atoms): 84 to 219 s each on 16 vCPUs (AMD EPYC).", "r²SCAN relaxation, 11 runs (128 to 130 atoms): 177 to 1,266 s each on 8 vCPUs (AMD EPYC, Intel Xeon).", "r²SCAN single point, with a search for lower electronic states, in the DFT code, 2 runs (128 to 130 atoms): 340 to 596 s each on 16 vCPUs (AMD EPYC).", "r²SCAN single point, with a search for lower electronic states, in the DFT code, 6 runs (128 to 130 atoms): 34 to 72 s each on one H100.", "PBEsol stresses of the perfect crystal, for its lattice, in the DFT code (1 atoms): 5 s on 16 vCPUs (AMD EPYC).", "PBEsol single point, with a search for lower electronic states, in the DFT code, 3 runs (128 to 130 atoms): 20 to 40 s each on one H100.", "PBEsol single point, with a search for lower electronic states, in the DFT code, 2 runs (128 to 130 atoms): 144 to 279 s each on 16 vCPUs (AMD EPYC).", "RPBE stresses of the perfect crystal, for its lattice, in the DFT code (1 atoms): 4 s on 16 vCPUs (AMD EPYC).", "RPBE single point, with a search for lower electronic states, in the DFT code, 3 runs (128 to 130 atoms): 16 to 26 s each on one H100.", "RPBE single point, with a search for lower electronic states, in the DFT code, 2 runs (128 to 130 atoms): 100 to 261 s each on 16 vCPUs (AMD EPYC).", "r²SCAN relaxation, 3 runs (130 atoms): 17 to 22 s each on one H100.", "r²SCAN single point, with a search for lower electronic states, in the DFT code (130 atoms): 69 s on one H200.", "PBEsol single point, with a search for lower electronic states, in the DFT code (130 atoms): 28 s on one H200.", "RPBE single point, with a search for lower electronic states, in the DFT code (130 atoms): 28 s on one H200."]}